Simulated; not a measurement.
{"series": "Diffusion of Cu in place of Ni, with one Ni vacancy, along grain boundaries of NiAl (CsCl type)", "what_changes": "the boundary", "about": "These values are gathered from the members' own records, and the series may have further members that aren't given here. A pair of members is compared in the methods that have both. The methods disagree on it if two put it in opposite orders, each by more than any stated margin, and it's otherwise too close to tell if one is within that margin. Signs are counted likewise. A percentage is null where the mean size is within the margin. Agreement between methods doesn't show that they're right.", "quantities": [{"quantity": "migration barrier in the easiest direction, in eV", "methods_and_checks": ["r²SCAN forms and saddles in the DFT code, from a learned potential's search, with the other methods as single points on those structures, scaled to their own lattices. They're at 0 K, with one defect in a small periodic cell. Each migration barrier counts from the lowest state in its own cell, so a boundary that binds the mover can have a higher one than the crystal and still carry more. A migration barrier leaves out the cost of forming the defect. Antisites weren't sought beside a guest, while one of the host's own defects stands for any small group that was found with that atom less or more. Too few measurements could be compared to pass or fail our migration barriers in conducting compounds. The mean error of r²SCAN was 1.56 eV for 3 loosely measured activation energies of guests in films of TiN (205% of their size, with all of ours too high). Such measurements disagree widely, and a film may have open gaps between its grains."], "members": [{"member": "Σ3 (112)[1-10] symmetric tilt boundary", "note": "For Cu in place of Ni, with one Ni vacancy, at the boundary: in this narrow cell it can travel through its periodic image, by a closed row of displaced atoms or by leaving a part of itself behind, which is no lone defect's route. Such forms, and the hops whose proposed paths do so, were set aside. For Cu in place of Ni, with one Ni vacancy, at the boundary: its route along [1-10] passes a form with an atom on another element's site, and such routes weren't sought systematically.", "r²SCAN": 2.33, "PBEsol": 2.21, "RPBE": 1.99}, {"member": "Σ3 (111)[1-10] symmetric tilt boundary", "note": "At the boundary a lone Ni vacancy's lowest route passes through antisites in r²SCAN. Those weren't sought systematically beside the guest, so the guest's barrier may be too high, and its values don't compare with that vacancy's.", "r²SCAN": 2.38, "PBEsol": 2.31, "RPBE": 2.06}, {"member": "Σ7 (321)[-111] symmetric tilt boundary", "r²SCAN": 2.13, "PBEsol": 2.08, "RPBE": 1.87}, {"member": "Σ5 (210)[001] symmetric tilt boundary", "note": "At the boundary a lone Ni vacancy's lowest route passes through antisites in r²SCAN. Those weren't sought systematically beside the guest, so the guest's barrier may be too high, and its values don't compare with that vacancy's.", "r²SCAN": 1.88, "PBEsol": 1.76, "RPBE": 1.67}, {"member": "Σ9 (221)[1-10] symmetric tilt boundary", "note": "For Cu in place of Ni, with one Ni vacancy, at the boundary: in this narrow cell it can travel through its periodic image, by a closed row of displaced atoms or by leaving a part of itself behind, which is no lone defect's route. Such forms, and the hops whose proposed paths do so, were set aside. At the boundary a lone Ni vacancy's lowest route passes through antisites in r²SCAN. Those weren't sought systematically beside the guest, so the guest's barrier may be too high, and its values don't compare with that vacancy's.", "r²SCAN": 2.19, "PBEsol": 2.1, "RPBE": 1.9}, {"member": "Σ5 (310)[001] symmetric tilt boundary", "note": "At the boundary a lone Ni vacancy's lowest route passes through antisites in r²SCAN. Those weren't sought systematically beside the guest, so the guest's barrier may be too high, and its values don't compare with that vacancy's.", "r²SCAN": 1.37, "PBEsol": 1.36, "RPBE": 1.25}], "agreement": {"margin": 0.05, "all methods": {"on_each_member's_sign": {"agree": 6, "disagree": 0}, "on_each_pair's_order": {"agree": 13, "disagree": 0, "too_close_to_tell": 2}}, "PBEsol against r²SCAN": {"on_each_member's_sign": {"agree": 6, "disagree": 0}, "on_each_pair's_order": {"agree": 13, "disagree": 0, "too_close_to_tell": 2}, "mean_difference": -0.0767, "mean_absolute_difference_as_percent_of_the_mean_size": 3.7, "mean_absolute_difference_in_changes_between_members_as_percent_of_their_mean_size": 12.1}, "RPBE against r²SCAN": {"on_each_member's_sign": {"agree": 6, "disagree": 0}, "on_each_pair's_order": {"agree": 13, "disagree": 0, "too_close_to_tell": 2}, "mean_difference": -0.257, "mean_absolute_difference_as_percent_of_the_mean_size": 12.5, "mean_absolute_difference_in_changes_between_members_as_percent_of_their_mean_size": 22.6}}}, {"quantity": "segregation energy of the lowest state, in eV (negative where it's bound)", "methods_and_checks": ["r²SCAN forms and saddles in the DFT code, from a learned potential's search, with the other methods as single points on those structures, scaled to their own lattices. They're at 0 K, with one defect in a small periodic cell. Each migration barrier counts from the lowest state in its own cell, so a boundary that binds the mover can have a higher one than the crystal and still carry more. A migration barrier leaves out the cost of forming the defect. Antisites weren't sought beside a guest, while one of the host's own defects stands for any small group that was found with that atom less or more. Too few measurements could be compared to pass or fail our migration barriers in conducting compounds. The mean error of r²SCAN was 1.56 eV for 3 loosely measured activation energies of guests in films of TiN (205% of their size, with all of ours too high). Such measurements disagree widely, and a film may have open gaps between its grains. "], "members": [{"member": "Σ3 (112)[1-10] symmetric tilt boundary", "note": "For Cu in place of Ni, with one Ni vacancy, at the boundary: in this narrow cell it can travel through its periodic image, by a closed row of displaced atoms or by leaving a part of itself behind, which is no lone defect's route. Such forms, and the hops whose proposed paths do so, were set aside. For Cu in place of Ni, with one Ni vacancy, at the boundary: its route along [1-10] passes a form with an atom on another element's site, and such routes weren't sought systematically.", "r²SCAN": -0.16, "PBEsol": -0.16, "RPBE": -0.15}, {"member": "Σ3 (111)[1-10] symmetric tilt boundary", "note": "At the boundary a lone Ni vacancy's lowest route passes through antisites in r²SCAN. Those weren't sought systematically beside the guest, so the guest's barrier may be too high, and its values don't compare with that vacancy's.", "r²SCAN": -0.42, "PBEsol": -0.4, "RPBE": -0.38}, {"member": "Σ7 (321)[-111] symmetric tilt boundary", "r²SCAN": -0.37, "PBEsol": -0.33, "RPBE": -0.31}, {"member": "Σ5 (210)[001] symmetric tilt boundary", "note": "At the boundary a lone Ni vacancy's lowest route passes through antisites in r²SCAN. Those weren't sought systematically beside the guest, so the guest's barrier may be too high, and its values don't compare with that vacancy's.", "r²SCAN": -0.35, "PBEsol": -0.32, "RPBE": -0.33}, {"member": "Σ9 (221)[1-10] symmetric tilt boundary", "note": "For Cu in place of Ni, with one Ni vacancy, at the boundary: in this narrow cell it can travel through its periodic image, by a closed row of displaced atoms or by leaving a part of itself behind, which is no lone defect's route. Such forms, and the hops whose proposed paths do so, were set aside. At the boundary a lone Ni vacancy's lowest route passes through antisites in r²SCAN. Those weren't sought systematically beside the guest, so the guest's barrier may be too high, and its values don't compare with that vacancy's.", "r²SCAN": -0.57, "PBEsol": -0.56, "RPBE": -0.53}, {"member": "Σ5 (310)[001] symmetric tilt boundary", "note": "At the boundary a lone Ni vacancy's lowest route passes through antisites in r²SCAN. Those weren't sought systematically beside the guest, so the guest's barrier may be too high, and its values don't compare with that vacancy's.", "r²SCAN": -0.42, "PBEsol": -0.48, "RPBE": -0.47}], "agreement": {"margin": 0.05, "all methods": {"on_each_member's_sign": {"agree": 6, "disagree": 0}, "on_each_pair's_order": {"agree": 10, "disagree": 0, "too_close_to_tell": 5}}, "PBEsol against r²SCAN": {"on_each_member's_sign": {"agree": 6, "disagree": 0}, "on_each_pair's_order": {"agree": 11, "disagree": 0, "too_close_to_tell": 4}, "mean_difference": 0.00667, "mean_absolute_difference_as_percent_of_the_mean_size": 7.0, "mean_absolute_difference_in_changes_between_members_as_percent_of_their_mean_size": 26.0}, "RPBE against r²SCAN": {"on_each_member's_sign": {"agree": 6, "disagree": 0}, "on_each_pair's_order": {"agree": 10, "disagree": 0, "too_close_to_tell": 5}, "mean_difference": 0.02, "mean_absolute_difference_as_percent_of_the_mean_size": 9.6, "mean_absolute_difference_in_changes_between_members_as_percent_of_their_mean_size": 28.6}}}, {"quantity": "migration barrier in the easiest direction less the perfect crystal's, in eV", "methods_and_checks": ["r²SCAN forms and saddles in the DFT code, from a learned potential's search, with the other methods as single points on those structures, scaled to their own lattices. They're at 0 K, with one defect in a small periodic cell. Each migration barrier counts from the lowest state in its own cell, so a boundary that binds the mover can have a higher one than the crystal and still carry more. A migration barrier leaves out the cost of forming the defect. Antisites weren't sought beside a guest, while one of the host's own defects stands for any small group that was found with that atom less or more. Too few measurements could be compared to pass or fail our migration barriers in conducting compounds. The mean error of r²SCAN was 1.56 eV for 3 loosely measured activation energies of guests in films of TiN (205% of their size, with all of ours too high). Such measurements disagree widely, and a film may have open gaps between its grains."], "members": [{"member": "Σ3 (112)[1-10] symmetric tilt boundary", "note": "For Cu in place of Ni, with one Ni vacancy, at the boundary: in this narrow cell it can travel through its periodic image, by a closed row of displaced atoms or by leaving a part of itself behind, which is no lone defect's route. Such forms, and the hops whose proposed paths do so, were set aside. For Cu in place of Ni, with one Ni vacancy, at the boundary: its route along [1-10] passes a form with an atom on another element's site, and such routes weren't sought systematically.", "r²SCAN": -0.49, "PBEsol": -0.45, "RPBE": -0.41}, {"member": "Σ3 (111)[1-10] symmetric tilt boundary", "note": "At the boundary a lone Ni vacancy's lowest route passes through antisites in r²SCAN. Those weren't sought systematically beside the guest, so the guest's barrier may be too high, and its values don't compare with that vacancy's.", "r²SCAN": -0.44, "PBEsol": -0.36, "RPBE": -0.34}, {"member": "Σ7 (321)[-111] symmetric tilt boundary", "r²SCAN": -0.69, "PBEsol": -0.59, "RPBE": -0.53}, {"member": "Σ5 (210)[001] symmetric tilt boundary", "note": "At the boundary a lone Ni vacancy's lowest route passes through antisites in r²SCAN. Those weren't sought systematically beside the guest, so the guest's barrier may be too high, and its values don't compare with that vacancy's.", "r²SCAN": -0.95, "PBEsol": -0.91, "RPBE": -0.74}, {"member": "Σ9 (221)[1-10] symmetric tilt boundary", "note": "For Cu in place of Ni, with one Ni vacancy, at the boundary: in this narrow cell it can travel through its periodic image, by a closed row of displaced atoms or by leaving a part of itself behind, which is no lone defect's route. Such forms, and the hops whose proposed paths do so, were set aside. At the boundary a lone Ni vacancy's lowest route passes through antisites in r²SCAN. Those weren't sought systematically beside the guest, so the guest's barrier may be too high, and its values don't compare with that vacancy's.", "r²SCAN": -0.63, "PBEsol": -0.57, "RPBE": -0.51}, {"member": "Σ5 (310)[001] symmetric tilt boundary", "note": "At the boundary a lone Ni vacancy's lowest route passes through antisites in r²SCAN. Those weren't sought systematically beside the guest, so the guest's barrier may be too high, and its values don't compare with that vacancy's.", "r²SCAN": -1.45, "PBEsol": -1.31, "RPBE": -1.15}], "agreement": {"margin": 0.05, "all methods": {"on_each_member's_sign": {"agree": 6, "disagree": 0}, "on_each_pair's_order": {"agree": 13, "disagree": 0, "too_close_to_tell": 2}}, "PBEsol against r²SCAN": {"on_each_member's_sign": {"agree": 6, "disagree": 0}, "on_each_pair's_order": {"agree": 13, "disagree": 0, "too_close_to_tell": 2}, "mean_difference": 0.0767, "mean_absolute_difference_as_percent_of_the_mean_size": 9.9, "mean_absolute_difference_in_changes_between_members_as_percent_of_their_mean_size": 10.8}, "RPBE against r²SCAN": {"on_each_member's_sign": {"agree": 6, "disagree": 0}, "on_each_pair's_order": {"agree": 13, "disagree": 0, "too_close_to_tell": 2}, "mean_difference": 0.162, "mean_absolute_difference_as_percent_of_the_mean_size": 20.9, "mean_absolute_difference_in_changes_between_members_as_percent_of_their_mean_size": 22.7}}}, {"quantity": "activation energy of that mover's dilute flux in the easiest direction less the perfect crystal's, in eV (with the segregation energy counted)", "methods_and_checks": ["r²SCAN forms and saddles in the DFT code, from a learned potential's search, with the other methods as single points on those structures, scaled to their own lattices. They're at 0 K, with one defect in a small periodic cell. Each migration barrier counts from the lowest state in its own cell, so a boundary that binds the mover can have a higher one than the crystal and still carry more. A migration barrier leaves out the cost of forming the defect. Antisites weren't sought beside a guest, while one of the host's own defects stands for any small group that was found with that atom less or more. Too few measurements could be compared to pass or fail our migration barriers in conducting compounds. The mean error of r²SCAN was 1.56 eV for 3 loosely measured activation energies of guests in films of TiN (205% of their size, with all of ours too high). Such measurements disagree widely, and a film may have open gaps between its grains. "], "members": [{"member": "Σ3 (112)[1-10] symmetric tilt boundary", "note": "For Cu in place of Ni, with one Ni vacancy, at the boundary: in this narrow cell it can travel through its periodic image, by a closed row of displaced atoms or by leaving a part of itself behind, which is no lone defect's route. Such forms, and the hops whose proposed paths do so, were set aside. For Cu in place of Ni, with one Ni vacancy, at the boundary: its route along [1-10] passes a form with an atom on another element's site, and such routes weren't sought systematically.", "r²SCAN": -0.65, "PBEsol": -0.62, "RPBE": -0.56}, {"member": "Σ3 (111)[1-10] symmetric tilt boundary", "note": "At the boundary a lone Ni vacancy's lowest route passes through antisites in r²SCAN. Those weren't sought systematically beside the guest, so the guest's barrier may be too high, and its values don't compare with that vacancy's.", "r²SCAN": -0.86, "PBEsol": -0.77, "RPBE": -0.72}, {"member": "Σ7 (321)[-111] symmetric tilt boundary", "r²SCAN": -1.06, "PBEsol": -0.92, "RPBE": -0.84}, {"member": "Σ5 (210)[001] symmetric tilt boundary", "note": "At the boundary a lone Ni vacancy's lowest route passes through antisites in r²SCAN. Those weren't sought systematically beside the guest, so the guest's barrier may be too high, and its values don't compare with that vacancy's.", "r²SCAN": -1.29, "PBEsol": -1.22, "RPBE": -1.07}, {"member": "Σ9 (221)[1-10] symmetric tilt boundary", "note": "For Cu in place of Ni, with one Ni vacancy, at the boundary: in this narrow cell it can travel through its periodic image, by a closed row of displaced atoms or by leaving a part of itself behind, which is no lone defect's route. Such forms, and the hops whose proposed paths do so, were set aside. At the boundary a lone Ni vacancy's lowest route passes through antisites in r²SCAN. Those weren't sought systematically beside the guest, so the guest's barrier may be too high, and its values don't compare with that vacancy's.", "r²SCAN": -1.21, "PBEsol": -1.13, "RPBE": -1.04}, {"member": "Σ5 (310)[001] symmetric tilt boundary", "note": "At the boundary a lone Ni vacancy's lowest route passes through antisites in r²SCAN. Those weren't sought systematically beside the guest, so the guest's barrier may be too high, and its values don't compare with that vacancy's.", "r²SCAN": -1.87, "PBEsol": -1.79, "RPBE": -1.62}], "agreement": {"margin": 0.05, "all methods": {"on_each_member's_sign": {"agree": 6, "disagree": 0}, "on_each_pair's_order": {"agree": 14, "disagree": 0, "too_close_to_tell": 1}}, "PBEsol against r²SCAN": {"on_each_member's_sign": {"agree": 6, "disagree": 0}, "on_each_pair's_order": {"agree": 15, "disagree": 0}, "mean_difference": 0.0817, "mean_absolute_difference_as_percent_of_the_mean_size": 7.1, "mean_absolute_difference_in_changes_between_members_as_percent_of_their_mean_size": 8.1}, "RPBE against r²SCAN": {"on_each_member's_sign": {"agree": 6, "disagree": 0}, "on_each_pair's_order": {"agree": 14, "disagree": 0, "too_close_to_tell": 1}, "mean_difference": 0.182, "mean_absolute_difference_as_percent_of_the_mean_size": 15.7, "mean_absolute_difference_in_changes_between_members_as_percent_of_their_mean_size": 14.5}}}]}